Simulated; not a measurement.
{"material": "Pm-3m ScAl₃(111) on Pbca HfO₂(011)", "family": "metals on semiconductors and insulators", "design": {"substrate": "HfO2 Pbca", "film": "ScAl3", "fit": 1}, "method": "One abrupt interface between two stoichiometric slabs in vacuum, at 0 K, with the film strained to the substrate. Indices are on the axes of each space group's standard setting. Each crystal was relaxed beforehand in r²SCAN+rVV10 in VASP. The learned potential PET-MAD ranked its faces and endings, and with D3 chose the arrangement, and but for magnetic metals and some other magnets set the film's thinning and inner displacements and each slab's far face, which DFT holds as they are. r²SCAN+rVV10 in our DFT code (PAW, 480 eV, dipole correction) relaxed up to 6 Å on each side of the interface, and the same atoms of each slab alone, for up to three pairs of endings. The values are those of the pair with the highest work of separation less the cost of its two cuts, which is the potential's less what the bare slabs gain in DFT. Band edges are those of the unstrained bulk crystals in HSE06, plus any spin–orbit shift from r²SCAN in VASP, lined up by the atoms' potentials in each slab's middle, and followed to the interface along any field there.", "check_against_measurements": {"summary": "The barriers were compared with published measurements on 249 pairs, whatever face was measured and with a pair's two barriers related by its measured gap, and were 0.45 eV off for electrons and 0.53 for holes (root mean square), with the largest misses on wide gaps. Their differences between two substrates under one metal beat predicting none, though for electrons only narrowly without the gaps of over 5 eV, but those between two metals on one substrate didn't: they were 0.44 eV off against 0.38, though 70% of those measured at 0.2 eV or more had the right sign. The works were compared with those of 62 pairs, mostly from liquid drops on ceramics or glass and then raised by 28% (the median by which the solid metals' calculated surface energies exceed their liquids' measured surface tensions), and were 0.76 J/m² too high on average, most of all on nitrides, SiC and diamond, and their differences were worse than predicting none (1.04 against 0.54 J/m²). The dipole is unchecked. Where two metals' barriers were calculated to differ by 0.65 eV or more, the measured difference was typically a third of that, so a ranking of metals is the calculation's, and may not hold in real contacts. The 25 electron barriers that were calculated at 0.6 eV or less, with 1.5 eV or more for holes, were 0.5 eV too low on average. About a fifth of the library was added after this comparison: most of its magnets, ordered alloys and semimetals, every crystal of over 24 atoms, and those with Pr, Nd or a noble gas. Eleven electron barriers with those metals, seven of them Cr's, were then 0.77 eV off, or 0.43 without Cr on BN, which was 2.2 eV too low. Three more were stopped unfinished.", "properties": {"electron barrier": {"bar": "missed, with an error in a change of substrate of 0.63 eV, against a bar of 0.40 and 1.31 for predicting no change", "least_change_taken_as_resolved": "0.65 eV"}, "hole barrier": {"bar": "missed, with an error in a change of substrate of 0.80 eV, against a bar of 0.40 and 1.71 for predicting no change", "least_change_taken_as_resolved": "0.8 eV"}}, "failed": {"a barrier's change between two metals on one substrate": "an error of 0.44 eV, against a bar of 0.40 and 0.38 for predicting no change", "work of separation": "an error in a change of 1.04 J/m², against a bar of 0.45 and 0.54 for predicting no change"}}, "known_limit": "Against measurements of liquid metals on crystals with a gap, this method's works of separation did worse than predicting no change. They are those of ideal, clean faces, and can be many times the measured ones, above all on diamond, SiC and nitrides.", "warnings": ["Nothing tests how far the two crystals would react in time, or whether this interface could be grown. Other faces, endings or oxygen contents can give very different values."], "caution": "Some of these results are doubtful; see the notes after them.", "substrate": {"formula": "HfO2", "space_group": "Pbca", "lattice_lengths_A": [5.037, 9.968, 5.214], "face": "(011)", "cells_in_the_ending": 1, "outer_planes_before_relaxing": "HfO, HfO₂ at 0.4 Å, O₃ at 0.8 Å, HfO at 1.2 Å", "on_the_relaxed_bare_face": "each element's outermost atom lies at a depth of 0.0 Å for O and 0.7 Å for Hf", "hse06_gap_eV": 6.01, "r2scan_rvv10_gap_without_spin_orbit_coupling_eV": 4.88, "spin_orbit_coupling_included": true, "bare_ionisation_energy_eV": 7.66, "bare_electron_affinity_eV": 1.66}, "film": {"formula": "ScAl3", "space_group": "Pm-3m", "lattice_lengths_A": [4.079, 4.079, 4.079], "face": "(111)", "cells_in_the_ending": 1, "outer_planes_before_relaxing": "ScAl₃, ScAl₃ at 2.4 Å", "on_the_relaxed_bare_face": "each element's outermost atom lies at a depth of 0.0 Å for Al and 0.2 Å for Sc", "note": "The lattice lengths are the unstrained crystal's, and the bare levels the strained film's.", "bare_work_function_eV": 4.41}, "fit": "4 cells of ScAl₃(111) on 2 of HfO₂(011), with [1-21] along [100], in 113.3 Å² and 272 atoms; the film is strained by +0.8% and −2.5% in the plane and +0.6% along its normal", "values": {"electron_barrier_eV": 1.64, "hole_barrier_eV": 4.37, "work_of_separation_J_per_m2": 1.34, "shortest_distance_across_A": 1.87, "interface_dipole_eV": 1.12}, "standard_errors": {}, "definitions": {"electron_barrier_eV": "The substrate's conduction edge less the Fermi level.", "hole_barrier_eV": "The Fermi level less the substrate's valence edge.", "work_of_separation_J_per_m2": "The energy to part the interface into two relaxed slabs, with the film still strained.", "shortest_distance_across_A": "The shortest distance between an atom of the substrate and one of the film.", "interface_dipole_eV": "How far joining raises the film's levels against the substrate's, from where a common vacuum level puts them."}, "search": ["the learned potential PET-MAD, with D3's dispersion, relaxed 32 placings, and has a work of separation of 1.53 J/m² for this one", "HfO₂ ends, before relaxing and in one cell of its face, in HfO, HfO₂ at 0.4 Å, O₃ at 0.8 Å, HfO at 1.2 Å", "ScAl₃ ends, before relaxing and in one cell of its face, in ScAl₃, ScAl₃ at 2.4 Å"], "other_endings": [], "bonding": "shortest distance across 1.87 Å (Al–O, the film's atom first); contacts within 1.17 times their covalent radii and 0.7 Å of both atoms' shortest: Al–O 2.6 per nm² at 1.87–1.98 Å, Sc–O 5.3 per nm² at 2.05–2.39 Å, Al–Hf 5.3 per nm² at 2.85–3.12 Å", "structure": {"cell_A": [[10.074, 0.0, 0.0], [0.0, 11.249, 0.0], [0.0, 0.0, 43.2]], "symbols": "Hf O Hf O O O O O O Hf O Hf Hf O Hf O O O O O O Hf O Hf Hf O Hf O O O O O O Hf O Hf Hf O Hf O O O O O O Hf O Hf Hf O Hf O O O O O O Hf O Hf Hf O Hf O O O O O O Hf O Hf Hf O Hf O O O O O O Hf O Hf Hf O Hf O O O O O O Hf O Hf Hf O Hf O O O O O O Hf O Hf Hf O Hf O O O O O O Hf O Hf Hf O Hf O O O O O O Hf O Hf Hf O Hf O O O O O O Hf O Hf Hf O Hf O O O O O O Hf O Hf Hf O Hf O O O O O O Hf O Hf Hf O Hf O O O O O O Hf O Hf Hf O Hf O O O O O O Hf O Hf Sc Al Al Al Sc Al Al Al Sc Al Al Al Sc Al Al Al Sc Al Al Al Sc Al Al Al Sc Al Al Al Sc Al Al Al Sc Al Al Al Sc Al Al Al Sc Al Al Al Sc Al Al Al Sc Al Al Al Sc Al Al Al Sc Al Al Al Sc Al Al Al Sc Al Al Al Sc Al Al Al Sc Al Al Al Sc Al Al Al", "substrate_atoms": 192, "positions_from_the_learned_potential_A": [[4.28, 10.66, 7.63], [0.53, 0.67, 6.84], [1.38, 4.96, 7.54], [2.39, 6.56, 6.98], [2.56, 3.29, 7.63], [5.13, 3.3, 7.74], [2.68, 9.3, 7.92], [5.16, 8.84, 7.78], [4.64, 5.66, 8.19], [3.68, 7.47, 8.23], [3.07, 0.69, 8.55], [1.3, 1.78, 8.33], [3.85, 3.84, 9.22], [2.06, 5.07, 9.38], [1.35, 9.25, 9.52], [0.37, 11.08, 9.32], [0.03, 7.66, 9.99], [2.56, 7.58, 10.0], [0.06, 2.3, 10.08], [2.56, 2.43, 10.26], [3.1, 10.03, 10.51], [3.75, 0.72, 10.57], [4.47, 5.0, 10.85], [1.21, 6.14, 10.92], [3.83, 8.39, 11.6], [0.64, 9.46, 11.6], [1.23, 2.57, 11.92], [1.88, 4.49, 12.03], [2.51, 0.84, 12.23], [5.02, 0.79, 12.34], [2.51, 6.88, 12.45], [5.02, 6.82, 12.56], [4.37, 3.17, 12.78], [3.75, 5.11, 12.86], [3.18, 9.52, 13.16], [1.29, 10.56, 13.18], [3.75, 1.52, 13.92], [1.86, 2.56, 13.95], [1.29, 6.97, 14.25], [0.66, 8.91, 14.33], [0.01, 5.26, 14.54], [2.53, 5.2, 14.65], [0.01, 0.05, 14.76], [2.53, 11.24, 14.87], [3.18, 7.59, 15.09], [3.81, 9.52, 15.17], [4.37, 2.69, 15.47], [1.23, 3.73, 15.49], [3.81, 5.94, 16.23], [0.66, 6.98, 16.26], [1.23, 0.14, 16.56], [1.86, 2.08, 16.64], [2.51, 9.67, 16.85], [5.02, 9.62, 16.96], [2.51, 4.47, 17.07], [5.02, 4.41, 17.18], [4.37, 0.75, 17.4], [3.75, 2.69, 17.48], [3.18, 7.11, 17.78], [1.29, 8.15, 17.8], [3.75, 10.35, 18.54], [1.86, 0.14, 18.57], [1.29, 4.56, 18.87], [0.66, 6.49, 18.95], [0.01, 2.84, 19.16], [2.53, 2.78, 19.27], [0.01, 8.88, 19.38], [2.54, 8.81, 19.53], [3.13, 5.18, 19.76], [3.82, 7.1, 19.76], [4.4, 0.19, 20.16], [1.21, 1.29, 20.08], [3.81, 3.52, 20.82], [0.56, 4.65, 20.9], [1.27, 8.97, 21.17], [1.92, 10.9, 21.25], [2.52, 7.25, 21.53], [5.02, 7.34, 21.56], [2.48, 2.07, 21.72], [5.02, 1.98, 21.77], [4.63, 9.77, 22.49], [3.73, 0.36, 22.12], [3.03, 4.59, 22.41], [1.29, 5.78, 22.43], [3.76, 7.86, 23.24], [1.95, 8.98, 23.24], [1.23, 2.16, 23.39], [0.59, 4.03, 23.56], [9.94, 0.73, 23.86], [2.36, 0.38, 23.83], [0.0, 6.43, 23.84], [2.59, 6.41, 24.28], [2.81, 2.92, 24.81], [3.84, 4.72, 24.28], [4.5, 8.72, 24.94], [0.82, 10.22, 24.34], [9.32, 10.66, 7.63], [5.57, 0.67, 6.84], [6.42, 4.96, 7.54], [7.42, 6.56, 6.98], [7.6, 3.29, 7.63], [0.1, 3.3, 7.74], [7.72, 9.3, 7.92], [0.12, 8.84, 7.78], [9.68, 5.66, 8.19], [8.72, 7.47, 8.23], [8.11, 0.69, 8.55], [6.33, 1.78, 8.33], [8.89, 3.84, 9.22], [7.1, 5.07, 9.38], [6.39, 9.25, 9.52], [5.41, 11.08, 9.32], [5.06, 7.66, 9.99], [7.6, 7.58, 10.0], [5.1, 2.3, 10.08], [7.6, 2.43, 10.26], [8.13, 10.03, 10.51], [8.79, 0.72, 10.57], [9.51, 5.0, 10.85], [6.25, 6.14, 10.92], [8.87, 8.39, 11.6], [5.68, 9.46, 11.6], [6.27, 2.57, 11.92], [6.92, 4.49, 12.03], [7.54, 0.84, 12.23], [10.06, 0.79, 12.34], [7.54, 6.88, 12.45], [10.06, 6.82, 12.56], [9.41, 3.17, 12.78], [8.79, 5.11, 12.86], [8.22, 9.52, 13.16], [6.33, 10.56, 13.18], [8.79, 1.52, 13.92], [6.89, 2.56, 13.95], [6.33, 6.97, 14.25], [5.7, 8.91, 14.33], [5.05, 5.26, 14.54], [7.57, 5.2, 14.65], [5.05, 0.05, 14.76], [7.57, 11.24, 14.87], [8.22, 7.59, 15.09], [8.84, 9.52, 15.17], [9.41, 2.69, 15.47], [6.27, 3.73, 15.49], [8.84, 5.94, 16.23], [5.7, 6.98, 16.26], [6.27, 0.14, 16.56], [6.89, 2.08, 16.64], [7.54, 9.67, 16.85], [10.06, 9.62, 16.96], [7.54, 4.47, 17.07], [10.06, 4.41, 17.18], [9.41, 0.75, 17.4], [8.79, 2.69, 17.48], [8.22, 7.11, 17.78], [6.33, 8.15, 17.8], [8.79, 10.35, 18.54], [6.89, 0.14, 18.57], [6.33, 4.56, 18.87], [5.7, 6.49, 18.95], [5.05, 2.84, 19.16], [7.57, 2.78, 19.27], [5.05, 8.88, 19.38], [7.58, 8.8, 19.52], [8.17, 5.19, 19.74], [8.86, 7.1, 19.76], [9.45, 0.18, 20.17], [6.26, 1.3, 20.1], [8.83, 3.54, 20.81], [5.6, 4.64, 20.88], [6.31, 8.96, 21.16], [6.96, 10.89, 21.22], [7.57, 7.25, 21.53], [10.06, 7.34, 21.55], [7.52, 2.09, 21.75], [10.04, 2.03, 21.74], [9.65, 9.73, 22.51], [8.74, 0.35, 22.16], [8.09, 4.64, 22.39], [6.31, 5.75, 22.41], [8.8, 7.88, 23.22], [7.0, 8.96, 23.23], [6.38, 2.18, 23.52], [5.55, 4.0, 23.51], [4.82, 0.79, 23.99], [7.35, 0.34, 23.77], [5.02, 6.36, 23.81], [7.62, 6.42, 24.29], [7.8, 3.12, 24.71], [8.91, 4.74, 24.27], [9.42, 8.8, 25.07], [5.89, 10.25, 24.27], [4.37, 3.82, 36.27], [6.88, 8.03, 36.36], [4.4, 6.64, 36.34], [6.88, 5.24, 36.36], [7.75, 3.82, 33.88], [5.23, 5.23, 33.95], [7.73, 6.63, 33.95], [5.23, 2.41, 33.95], [6.07, 6.63, 31.56], [3.56, 2.42, 31.56], [6.08, 3.82, 31.56], [3.55, 5.23, 31.56], [4.38, 3.82, 29.29], [6.92, 8.03, 29.15], [4.38, 6.62, 29.11], [6.91, 5.24, 29.17], [7.73, 3.73, 26.83], [5.18, 5.23, 26.91], [7.43, 6.54, 26.2], [5.3, 2.38, 27.02], [4.37, 9.45, 36.27], [6.88, 2.41, 36.36], [4.4, 1.01, 36.34], [6.88, 10.87, 36.36], [7.75, 9.45, 33.88], [5.23, 10.86, 33.95], [7.73, 1.01, 33.95], [5.23, 8.04, 33.95], [6.07, 1.01, 31.56], [3.56, 8.04, 31.56], [6.08, 9.44, 31.56], [3.55, 10.85, 31.56], [4.42, 9.4, 29.23], [6.9, 2.4, 29.23], [4.34, 0.99, 29.17], [6.96, 10.83, 29.22], [7.94, 9.44, 26.8], [5.39, 10.88, 27.03], [7.78, 0.95, 26.96], [5.3, 8.19, 26.56], [9.4, 6.64, 36.27], [1.84, 10.84, 36.36], [9.44, 9.45, 36.34], [1.84, 8.05, 36.36], [2.71, 6.63, 33.88], [0.19, 8.05, 33.95], [2.69, 9.44, 33.95], [0.19, 5.22, 33.95], [1.04, 9.45, 31.56], [8.59, 5.23, 31.56], [1.04, 6.63, 31.56], [8.59, 8.04, 31.56], [9.42, 6.69, 29.11], [1.93, 10.87, 29.21], [9.51, 9.47, 29.13], [1.91, 8.04, 29.14], [2.71, 6.61, 26.58], [0.32, 8.14, 26.63], [2.71, 9.61, 26.85], [0.19, 5.17, 26.85], [9.4, 1.01, 36.27], [1.84, 5.22, 36.36], [9.44, 3.82, 36.34], [1.84, 2.43, 36.36], [2.71, 1.01, 33.88], [0.19, 2.42, 33.95], [2.69, 3.82, 33.95], [0.19, 10.85, 33.95], [1.04, 3.82, 31.56], [8.59, 10.86, 31.56], [1.04, 1.01, 31.56], [8.59, 2.42, 31.56], [9.44, 1.04, 29.32], [1.87, 5.24, 29.14], [9.43, 3.86, 29.18], [1.9, 2.38, 29.1], [3.29, 1.01, 25.53], [0.23, 2.45, 26.93], [2.63, 3.73, 26.76], [0.45, 11.1, 27.04]], "relaxed_positions_A": [[4.28, 10.66, 7.63], [0.53, 0.67, 6.84], [1.38, 4.96, 7.54], [2.39, 6.56, 6.98], [2.56, 3.29, 7.63], [5.13, 3.3, 7.74], [2.68, 9.3, 7.92], [5.16, 8.84, 7.78], [4.64, 5.66, 8.19], [3.68, 7.47, 8.23], [3.07, 0.69, 8.55], [1.3, 1.78, 8.33], [3.85, 3.84, 9.22], [2.06, 5.07, 9.38], [1.35, 9.25, 9.52], [0.37, 11.08, 9.32], [0.03, 7.66, 9.99], [2.56, 7.58, 10.0], [0.06, 2.3, 10.08], [2.56, 2.43, 10.26], [3.1, 10.03, 10.51], [3.75, 0.72, 10.57], [4.47, 5.0, 10.85], [1.21, 6.14, 10.92], [3.83, 8.39, 11.6], [0.64, 9.46, 11.6], [1.23, 2.57, 11.92], [1.88, 4.49, 12.03], [2.51, 0.84, 12.23], [5.02, 0.79, 12.34], [2.51, 6.88, 12.45], [5.02, 6.82, 12.56], [4.37, 3.17, 12.78], [3.75, 5.11, 12.86], [3.18, 9.52, 13.16], [1.29, 10.56, 13.18], [3.75, 1.52, 13.92], [1.86, 2.56, 13.95], [1.29, 6.97, 14.25], [0.66, 8.91, 14.33], [0.01, 5.26, 14.54], [2.53, 5.2, 14.65], [0.01, 0.05, 14.76], [2.53, 11.24, 14.87], [3.18, 7.59, 15.09], [3.81, 9.52, 15.17], [4.37, 2.69, 15.47], [1.23, 3.73, 15.49], [3.81, 5.94, 16.23], [0.66, 6.98, 16.26], [1.23, 0.14, 16.56], [1.86, 2.08, 16.64], [2.51, 9.67, 16.85], [5.02, 9.62, 16.96], [2.51, 4.47, 17.07], [5.02, 4.41, 17.18], [4.37, 0.75, 17.4], [3.75, 2.69, 17.48], [3.18, 7.11, 17.78], [1.29, 8.15, 17.8], [3.75, 10.35, 18.54], [1.86, 0.14, 18.57], [1.29, 4.56, 18.87], [0.66, 6.49, 18.95], [0.01, 2.84, 19.16], [2.53, 2.78, 19.27], [0.01, 8.88, 19.38], [2.54, 8.81, 19.51], [3.16, 5.17, 19.7], [3.82, 7.09, 19.79], [4.38, 0.2, 20.14], [1.21, 1.29, 20.1], [3.81, 3.54, 20.86], [0.61, 4.63, 20.88], [1.27, 8.95, 21.2], [1.9, 10.89, 21.24], [2.53, 7.25, 21.5], [5.03, 7.31, 21.55], [2.45, 2.06, 21.67], [5.01, 1.98, 21.78], [4.6, 9.75, 22.45], [3.7, 0.37, 22.15], [3.11, 4.68, 22.37], [1.31, 5.76, 22.45], [3.77, 7.82, 23.26], [1.91, 8.91, 23.24], [1.22, 2.13, 23.41], [0.59, 4.03, 23.51], [9.93, 0.64, 23.83], [2.35, 0.31, 23.8], [0.01, 6.44, 23.85], [2.6, 6.36, 24.31], [2.96, 2.8, 24.25], [3.87, 4.64, 24.36], [4.55, 8.69, 24.92], [0.85, 10.21, 24.41], [9.32, 10.66, 7.63], [5.57, 0.67, 6.84], [6.42, 4.96, 7.54], [7.42, 6.56, 6.98], [7.6, 3.29, 7.63], [0.1, 3.3, 7.74], [7.72, 9.3, 7.92], [0.12, 8.84, 7.78], [9.68, 5.66, 8.19], [8.72, 7.47, 8.23], [8.11, 0.69, 8.55], [6.33, 1.78, 8.33], [8.89, 3.84, 9.22], [7.1, 5.07, 9.38], [6.39, 9.25, 9.52], [5.41, 11.08, 9.32], [5.06, 7.66, 9.99], [7.6, 7.58, 10.0], [5.1, 2.3, 10.08], [7.6, 2.43, 10.26], [8.13, 10.03, 10.51], [8.79, 0.72, 10.57], [9.51, 5.0, 10.85], [6.25, 6.14, 10.92], [8.87, 8.39, 11.6], [5.68, 9.46, 11.6], [6.27, 2.57, 11.92], [6.92, 4.49, 12.03], [7.54, 0.84, 12.23], [10.06, 0.79, 12.34], [7.54, 6.88, 12.45], [10.06, 6.82, 12.56], [9.41, 3.17, 12.78], [8.79, 5.11, 12.86], [8.22, 9.52, 13.16], [6.33, 10.56, 13.18], [8.79, 1.52, 13.92], [6.89, 2.56, 13.95], [6.33, 6.97, 14.25], [5.7, 8.91, 14.33], [5.05, 5.26, 14.54], [7.57, 5.2, 14.65], [5.05, 0.05, 14.76], [7.57, 11.24, 14.87], [8.22, 7.59, 15.09], [8.84, 9.52, 15.17], [9.41, 2.69, 15.47], [6.27, 3.73, 15.49], [8.84, 5.94, 16.23], [5.7, 6.98, 16.26], [6.27, 0.14, 16.56], [6.89, 2.08, 16.64], [7.54, 9.67, 16.85], [10.06, 9.62, 16.96], [7.54, 4.47, 17.07], [10.06, 4.41, 17.18], [9.41, 0.75, 17.4], [8.79, 2.69, 17.48], [8.22, 7.11, 17.78], [6.33, 8.15, 17.8], [8.79, 10.35, 18.54], [6.89, 0.14, 18.57], [6.33, 4.56, 18.87], [5.7, 6.49, 18.95], [5.05, 2.84, 19.16], [7.57, 2.78, 19.27], [5.05, 8.88, 19.38], [7.58, 8.8, 19.5], [8.2, 5.18, 19.69], [8.86, 7.09, 19.79], [9.42, 0.19, 20.14], [6.25, 1.3, 20.14], [8.83, 3.54, 20.84], [5.64, 4.62, 20.86], [6.31, 8.94, 21.17], [6.93, 10.88, 21.21], [7.58, 7.24, 21.5], [10.07, 7.29, 21.54], [7.51, 2.09, 21.76], [10.02, 2.0, 21.73], [9.63, 9.69, 22.42], [8.73, 0.33, 22.18], [8.14, 4.66, 22.38], [6.31, 5.74, 22.44], [8.82, 7.89, 23.21], [7.0, 8.96, 23.18], [6.38, 2.17, 23.58], [5.59, 4.01, 23.46], [4.84, 0.74, 23.97], [7.35, 0.33, 23.75], [5.01, 6.33, 23.81], [7.61, 6.43, 24.24], [7.81, 3.15, 24.72], [8.95, 4.75, 24.28], [9.38, 8.81, 25.04], [5.87, 10.23, 24.26], [4.41, 3.99, 36.34], [6.92, 8.19, 36.43], [4.45, 6.8, 36.41], [6.92, 5.4, 36.43], [7.79, 3.98, 33.95], [5.28, 5.4, 34.02], [7.78, 6.79, 34.01], [5.28, 2.57, 34.02], [6.12, 6.79, 31.63], [3.6, 2.58, 31.63], [6.12, 3.98, 31.63], [3.6, 5.39, 31.63], [4.48, 3.99, 29.4], [6.97, 8.19, 29.24], [4.43, 6.78, 29.2], [6.97, 5.4, 29.22], [7.77, 3.82, 26.86], [5.24, 5.36, 26.97], [7.49, 6.61, 26.16], [5.27, 2.56, 26.97], [4.41, 9.61, 36.34], [6.92, 2.57, 36.43], [4.45, 1.17, 36.41], [6.92, 11.03, 36.43], [7.79, 9.61, 33.95], [5.28, 11.02, 34.02], [7.78, 1.17, 34.01], [5.28, 8.2, 34.02], [6.12, 1.17, 31.63], [3.6, 8.2, 31.63], [6.12, 9.61, 31.63], [3.6, 11.02, 31.63], [4.46, 9.55, 29.26], [6.95, 2.54, 29.26], [4.4, 1.16, 29.21], [6.99, 10.98, 29.27], [7.95, 9.53, 26.81], [5.4, 11.02, 27.02], [7.82, 1.06, 27.0], [5.34, 8.29, 26.57], [9.45, 6.8, 36.34], [1.88, 11.0, 36.43], [9.49, 9.61, 36.41], [1.89, 8.21, 36.43], [2.76, 6.79, 33.95], [0.24, 8.21, 34.02], [2.74, 9.61, 34.01], [0.24, 5.39, 34.02], [1.08, 9.61, 31.63], [8.64, 5.39, 31.63], [1.08, 6.79, 31.63], [8.64, 8.2, 31.63], [9.48, 6.84, 29.19], [1.96, 11.04, 29.23], [9.54, 9.62, 29.2], [1.94, 8.19, 29.19], [2.72, 6.74, 26.53], [0.3, 8.2, 26.65], [2.71, 9.74, 26.87], [0.2, 5.31, 26.9], [9.45, 1.17, 36.34], [1.88, 5.38, 36.43], [9.49, 3.99, 36.41], [1.89, 2.59, 36.43], [2.76, 1.17, 33.95], [0.24, 2.58, 34.02], [2.74, 3.98, 34.01], [0.24, 11.01, 34.02], [1.08, 3.98, 31.63], [8.64, 11.02, 31.63], [1.08, 1.17, 31.63], [8.64, 2.58, 31.63], [9.48, 1.2, 29.35], [1.94, 5.41, 29.21], [9.5, 4.01, 29.23], [1.94, 2.57, 29.21], [3.28, 1.2, 25.49], [0.46, 2.56, 26.84], [2.79, 3.93, 27.04], [0.4, 11.18, 27.04]], "largest_force_eV_per_A": 0.055}, "notes_on_the_results": {"warnings": ["The joined cell has rearranged, moving an atom of Sc in ScAl₃ by 1.5 Å, and another search could end elsewhere."]}, "run_times": ["structure search with the learned potential PET-MAD and D3 (272 atoms): 568 s on 16 vCPUs (Intel Xeon).", "r²SCAN+rVV10 potentials and edges of a bulk crystal in our DFT code (24 atoms): 12 s on 16 vCPUs (Intel Xeon).", "HSE06 band edges of a bulk crystal in our DFT code (24 atoms): 25 s on 60 vCPUs (AMD EPYC).", "r²SCAN+rVV10 relaxation of a slab in our DFT code, 3 runs (80 to 272 atoms): 66 to 1,651 s each on 16 vCPUs (AMD EPYC, Intel Xeon).", "r²SCAN+rVV10 single point of a slab in our DFT code, 2 runs (192 to 272 atoms): 188 to 561 s each on 60 vCPUs (AMD EPYC).", "r²SCAN+rVV10 single point of a slab in our DFT code (80 atoms): 124 s on 16 vCPUs (Intel Xeon)."]}